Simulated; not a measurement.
{"property": "local vibrational modes of a defect", "host": "orthorhombic Si₂N₂O", "formula": "Si2N2O", "defect": "C on a site of N paired with C on a site of N", "symbol": "C_N–C_N", "charge": "+2", "space_group_of_the_host": "Cmc2_1", "series": ["Local modes of C on a site of N paired with another defect, in orthorhombic Si₂N₂O", "Local modes of C_N–C_N in orthorhombic Si₂N₂O, by charge", "Local modes of C_N–C_N(+2) across hosts"], "method": "Every value is calculated by DFT, and not measured, in the plane-wave PAW program VASP 6.6.1, and is in the meta-GGA r²SCAN unless it's under another method's name. The cell has 80 sites, on the lattice of r²SCAN in our DFT code, with one mean-value k-point, a cutoff of 500 eV and the PAW files C_GW_new, N_GW_new, O_GW_new and Si. Its charge has a uniform background, and its forces no correction for that. Each run began with a rough one in PBEsol, from neutral atoms, whose mismatch in charge can set off a BRMIX warning there. The form and spin that it starts from were the lowest at this charge in HSE06, in a search of many sites, shapes and spins in our DFT code, on an earlier build, in which this charge is stable for some Fermi levels. That leaves out states whose carrier spreads into the host's bands. Such a search misses a lower form in about 4% of cases. r²SCAN relaxed that start, and moved each light atom (C#2 and C#1) by ±0.02 Å along three axes. The other force constants began as the perfect supercell's in r²SCAN, with guessed springs for new bonds. Those that a local mode needs were then calculated, by further moves along it, until at least 95% of it lay along calculated moves. That analysis is by our own code. To compare methods, the screened hybrid HSE06 and the GGAs PBEsol and RPBE were each set to relax the defect in that cell, and to move it there along the highest of those modes, up to three (only the highest of a degenerate set), allowing for a small change in their shape. All keep that one lattice. Each method's own would change its values. There is no dispersion term, spin–orbit coupling, temperature or zero-point expansion of the lattice.", "lab_check": "For modes of heavier atoms, r²SCAN passed a check against 45 measured lines in semiconductors, with none in an oxide. It found no mode for one. Its harmonic values of the rest were 2.0% off on average and 9% at worst, and its changes between defects in one host were 8% off, with the right sign in 269 of the 270 that were over 3%. HSE06 was about 2% off, and PBEsol and RPBE 3 to 4% too low. Over both H and heavier atoms, 45 isotope shifts were 4.6% off. Most of the measured lines were read in abstracts, reviews and tables, and no mode in a gap of the host's bands was among them.", "known_error": "In 95 defects in oxides, nitrides and other crystals with wide gaps, a cell of about twice this size changed local modes by 0.5% on average and 2.6% at most, but for one that relaxed otherwise. A 2×2×2 k-mesh changed those of about 120 defects by 0.2% on average and 3% at most. Harder PAW files at 950 eV changed 115 defects' modes by 0.5% on average and 7% at most. Moving every atom changed three defects' by at most 0.2%. A mode near a band's edge can count as local in one cell and not in another, and one can be missed if it's weakly localised, above all in a gap, or if it lies mostly on a displaced neighbour. Under 1,000 cm⁻¹ HSE06's values, which come from its forces, are now and then rough. ", "definitions": "A local mode here lies outside the perfect crystal's phonon bands (over 1% above their top, or in a gap and 2.5% clear of them), and has at least 30% of its kinetic energy on the light atoms and their neighbours. The defect's other atoms may have modes of their own, which are given apart, and only where they were calculated and lie over 2% above the bands. The point group is that of the atoms within about 3 Å of the defect, to 0.05 Å. Modes that it makes degenerate are given as one, at their mean, since the cell's shape and its k-points can split them, and can lower the point group too. Wavenumbers are harmonic unless they're called anharmonic, and are for each element's commonest isotope. Whether a mode shows in infrared absorption or Raman scattering isn't calculated. A light atom's force constants and own wavenumbers are with every other atom held, along its three principal axes, and aren't lines of a spectrum. Its quartiles are those of the wavenumbers among which its kinetic energy along that axis is shared once all atoms move. Inside the host's bands these are rough, since they rest mostly on the perfect crystal's force constants, and are no sharp lines. A small v is a vacancy.", "notes": ["In the search this charge was not stable in r²SCAN, so it may not occur in equilibrium.", "In the search r²SCAN preferred a somewhat different structure, so in r²SCAN this one may be metastable."], "structure_in_r²SCAN": {"shape": "One C lies 0.52 Å from a 3-fold site of N, with 1 C at 1.42 Å and 3 Si at 1.88 to 1.94 Å. One C lies 0.97 Å from a 3-fold site of N, with 1 C at 1.42 Å and 2 Si at 1.75 to 1.86 Å. Those two atoms are 1.42 Å apart. Of the host's other atoms, these have drawn together: N–Si from 3.23 to 2.12 Å.", "point_group": "C1", "atoms_Å": {"C#1": "0.000 0.000 0.000", "C#2": "0.312 1.387 0.058", "Si#3": "-0.896 1.223 -1.203", "Si#4": "0.669 2.093 1.746", "Si#5": "-0.620 -0.499 1.703", "Si#6": "0.634 -1.583 -0.908", "Si#7": "0.739 4.620 -1.298"}, "largest_force_left_eV/Å": 0.005}, "electrons_in_r²SCAN": {"net_spin_μB": 0, "least_gap_within_one_spin_at_the_k_point_eV": 2.08, "energies_of_other_net_spins_above_it_unrelaxed_eV": {"2 μB": 1.43}}, "top_of_the_host's_phonon_bands_in_r²SCAN": "1209 cm⁻¹, from the force constants of a perfect cell of 160 sites. Those lack the long-range field of the longest longitudinal optical waves, which may lie higher, or in a gap. Without that field a gap among the optical bands can also close, and a mode in it then isn't listed.", "local_modes": [{"r²SCAN_wavenumber_cm⁻¹": 1278, "degeneracy": 1, "lies": "6% above the host's phonon bands, but so near them that the longest longitudinal optical waves, which the cell lacks, may reach it", "motion": "It's shared by C#1 and C#2.", "shares_of_its_kinetic_energy": {"C#2": 0.51, "C#1": 0.42, "Si#3": 0.03}, "moves_for_a_longest_of_1": {"C#1": "-0.08 -0.91 0.01", "C#2": "0.37 0.83 0.42", "Si#3": "-0.10 0.02 -0.14", "Si#4": "-0.01 -0.03 -0.08"}, "changes_of_bonds_with_those_moves": {"C#1–C#2": 1.81, "C#2–Si#3": 0.8, "C#2–Si#4": -0.85, "C#1–Si#5": -0.26, "C#1–Si#6": -0.74, "C#1–Si#3": 0.68}, "isotopes_in_r²SCAN": [{"change": "¹³C in place of ¹²C at C#2 and C#1", "wavenumber_cm⁻¹": 1232, "shift_cm⁻¹": -45.4}, {"change": "³⁰Si in place of ²⁸Si at Si#3", "wavenumber_cm⁻¹": 1276, "shift_cm⁻¹": -1.4}], "by_method_cm⁻¹": {"r²SCAN": 1278, "HSE06": 1330, "PBEsol": 1284, "RPBE": 1261}, "methods'_range_as_%_of_their_mean": 5.4}, {"r²SCAN_wavenumber_cm⁻¹": 791, "degeneracy": 1, "lies": "in the gap between the host's phonon bands, from 768 to 890 cm⁻¹, but so near them that the longest longitudinal optical waves, which the cell lacks, may reach it", "motion": "It mainly stretches Si#5–C#1.", "shares_of_its_kinetic_energy": {"C#1": 0.66, "Si#5": 0.17, "Si#3": 0.04}, "moves_for_a_longest_of_1": {"C#1": "0.27 -0.02 -0.96", "C#2": "-0.09 0.08 0.09", "Si#3": "0.11 -0.04 0.10", "Si#4": "-0.06 0.03 0.00", "Si#5": "-0.11 -0.04 0.30", "Si#6": "-0.08 0.05 0.03"}, "changes_of_bonds_with_those_moves": {"C#2–Si#3": -0.13, "C#1–Si#5": 1.28, "C#1–Si#6": -0.64, "C#1–Si#3": -0.6}, "isotopes_in_r²SCAN": [{"change": "¹³C in place of ¹²C at C#2 and C#1", "no_value": "It then mixes with other modes, or no longer counts as local."}, {"change": "³⁰Si in place of ²⁸Si at Si#5", "wavenumber_cm⁻¹": 787, "shift_cm⁻¹": -4.2}], "by_method_cm⁻¹": {"r²SCAN": 791, "HSE06": 798, "PBEsol": 777, "RPBE": 779}, "methods'_range_as_%_of_their_mean": 2.6}], "light_atoms_in_r²SCAN": [{"atom": "C#2", "neighbours_Å": {"C#1": 1.423, "Si#3": 1.754, "Si#4": 1.865}, "principal_axes": [{"axis": "-0.47 -0.53 -0.71", "force_constant_eV/Å²": 48.4, "own_wavenumber_cm⁻¹": 1048, "quartiles_cm⁻¹": [750, 1070, 1280]}, {"axis": "0.15 -0.84 0.53", "force_constant_eV/Å²": 28.9, "own_wavenumber_cm⁻¹": 809, "quartiles_cm⁻¹": [430, 600, 1060]}, {"axis": "0.87 -0.14 -0.47", "force_constant_eV/Å²": 11.8, "own_wavenumber_cm⁻¹": 517, "quartiles_cm⁻¹": [410, 510, 590]}]}, {"atom": "C#1", "neighbours_Å": {"C#2": 1.423, "Si#5": 1.88, "Si#6": 1.932, "Si#3": 1.935}, "principal_axes": [{"axis": "0.06 1.00 -0.05", "force_constant_eV/Å²": 42.5, "own_wavenumber_cm⁻¹": 981, "quartiles_cm⁻¹": [480, 1070, 1280]}, {"axis": "0.29 -0.07 -0.95", "force_constant_eV/Å²": 23.5, "own_wavenumber_cm⁻¹": 731, "quartiles_cm⁻¹": [680, 790, 790]}, {"axis": "0.96 -0.04 0.29", "force_constant_eV/Å²": 11.5, "own_wavenumber_cm⁻¹": 511, "quartiles_cm⁻¹": [410, 540, 590]}]}], "bonds_by_method_Å": {"C#1–C#2": {"r²SCAN": 1.423, "HSE06": 1.411, "PBEsol": 1.418, "RPBE": 1.428}}, "host_crystal": {"primitive_cell_Å": ["0.0000 0.0000 4.8559", "4.4423 2.7505 0.0000", "-4.4423 2.7505 0.0000"], "supercell_matrices": {"80 sites": [[0, 2, 0], [1, -1, -2], [-2, 1, 0]]}}, "run_times": ["r²SCAN relaxation, force constants and local modes, in VASP, in the small cell (80 atoms): 2,104 s on 16 vCPUs (Intel Xeon).", "HSE06 relaxation and displacements, in VASP, in the small cell (80 atoms): 1,529 s on 32 vCPUs (Intel Xeon).", "PBEsol relaxation and displacements, in VASP, in the small cell (80 atoms): 432 s on 16 vCPUs (AMD EPYC).", "RPBE relaxation and displacements, in VASP, in the small cell (80 atoms): 343 s on 16 vCPUs (AMD EPYC).", "r²SCAN single point at another spin, in VASP, in the small cell (80 atoms): 127 s on 16 vCPUs (AMD EPYC)."]}